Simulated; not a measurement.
{"formula": "Ti10VSb5", "space_group": "I422", "property": "Bader charges", "method": {"name": "r²SCAN, with Bader's analysis of the density", "program": "our DFT code", "known_error": "In our tests on over 100 crystals, our DFT code's and VASP's mean charges of an element differed by 0.01 e in the median, and by about 0.3 e at most, in perchlorates, where our DFT code's match a calculation with all the electrons."}, "notes": ["Sites are numbered by element in the order of the structure's list, and are given only where an element's atoms differ by 0.05 e or more.", "A Bader charge is not an oxidation state: in a salt it's usually smaller, and in an alloy it also counts how the atoms share the space.", "Our own script averages the atoms' charges, and gives any maximum of the density on a bond between two like atoms of a non-metal or metalloid to those atoms.", "Electrons between the atoms, as in an electride, count as an atom's unless the density has a maximum there.", "The values leave out spin–orbit coupling.", "The remaining notes are on the crystal's structure and ground state.", "r²SCAN can give a metal moments that are too large, or that the real one lacks, and can choose the wrong order."], "values": {"mean_charges_e": {"Ti": 0.93, "V": -0.68, "Sb": -1.72}, "charges_of_unlike_sites_e": {"Ti1": 0.85, "Ti2": 0.95, "Sb1": -1.82, "Sb2": -1.7}, "mean_basin_volumes_Å3": {"Ti": 13.0, "V": 17.9, "Sb": 28.6}}, "structure": {"cell": {"a": 10.499, "c": 5.284}, "sites": [["Ti", "4c", 0, 0.5, 0], ["Ti", "16k", 0.076, 0.2188, 0.2347], ["V", "2a", 0, 0, 0], ["Sb", "2b", 0, 0, 0.5], ["Sb", "8j", 0.1629, 0.6629, 0.25]], "relaxed_in": "r²SCAN", "starting_structure": "a guess, made by putting other elements into another crystal's structure, and relaxing or resizing it with learned potentials"}, "ground_state": {"method": "r²SCAN", "program": "our DFT code", "energy_above_hull_meV_per_atom": 3, "magnetic_order": "antiferromagnetic"}, "run_times": {"this_property": ["Our DFT code, r²SCAN single point with Bader charges (32 atoms, 175 k-points, spin-polarised): 14 min on 16 vCPUs (Intel Xeon)."]}}